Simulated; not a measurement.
{"material": "P-3m1 Nd₂O₂S(01-11) on I4₁/amd TiO₂(112)", "family": "junctions of semiconductors and insulators", "design": {"substrate": "TiO2 I4_1/amd", "film": "Nd2O2S", "fit": 1}, "method": "One abrupt interface between two stoichiometric slabs in vacuum, at 0 K, with the film strained to the substrate. Indices are on the axes of each space group's standard setting. Each crystal was relaxed beforehand in r²SCAN+rVV10 in VASP. The learned potential PET-MAD ranked its faces and endings, and with D3 chose the arrangement, and but for magnetic metals and some other magnets set the film's thinning and inner displacements and each slab's far face, which DFT holds as they are. r²SCAN+rVV10 in our DFT code (PAW, 480 eV, dipole correction) relaxed up to 6 Å on each side of the interface, and the same atoms of each slab alone, for up to three pairs of endings. The values are those of the pair with the highest work of separation less the cost of its two cuts, which is the potential's less what the bare slabs gain in DFT. Band edges are those of the unstrained bulk crystals in HSE06, plus any spin–orbit shift from r²SCAN in VASP, lined up by the atoms' potentials in each slab's middle, and followed to the interface along any field there.", "check_against_measurements": {"summary": "The valence offsets were compared with published measurements on 103 pairs, whatever face was measured, and the conduction offsets on 40, many of them derived from measured gaps. They were 0.91 and 0.93 eV off (root mean square). Half of the valence offsets were within 0.38 eV, but 19 missed by over 1 eV, and the worst by 3.9 eV. Sorted afterwards, those with a face that is said to be made neutral by a partly filled plane, or with a warning of a field, did no better than predicting no change, and those with a gap of over 6 eV were about 1.2 eV off. The work and the dipole are unchecked. About a fifth of the library was added after this comparison: most of its magnets, ordered alloys and semimetals, every crystal of over 24 atoms, and those with Pr, Nd or a noble gas.", "properties": {"valence offset": {"bar": "missed, with a mean error in a change of 0.92 eV, against a bar of 0.35 and 1.76 for predicting no change", "least_change_taken_as_resolved": "0.95 eV"}, "conduction offset": {"bar": "missed, with a mean error in a change of 0.70 eV, against a bar of 0.35 and 1.42 for predicting no change", "least_change_taken_as_resolved": "0.95 eV"}}}, "known_limit": "Our DFT code often warns that a k-mesh, which is shifted off Γ, lacks the crystal's symmetry. For 107 bulk crystals with that warning, the HSE06 gaps were within 0.1 eV of VASP's. Its effect on the slabs is untested.", "warnings": ["The 4f electrons of Nd are held in the core, as for a trivalent atom, by pslibrary's PAW files with an added f projector that was set by agreement with VASP.", "In real Nd₂O₂S, 4f levels can lie inside this gap, which may then be narrower by half an eV or more, and neither code has them.", "Nothing tests how far the two crystals would react in time, or whether this interface could be grown. Other faces, endings or oxygen contents can give very different values."], "caution": "Some of these results are doubtful; see the notes after them.", "substrate": {"formula": "TiO2", "space_group": "I4_1/amd", "lattice_lengths_A": [3.785, 3.785, 9.516], "face": "(112)", "cells_in_the_ending": 1, "outer_planes_before_relaxing": "O₂, Ti₂ at 1.0 Å, O₂ at 1.9 Å, O₂ at 2.3 Å", "on_the_relaxed_bare_face": "each element's outermost atom lies at a depth of 0.0 Å for O and 1.0 Å for Ti", "hse06_gap_eV": 3.59, "r2scan_rvv10_gap_without_spin_orbit_coupling_eV": 2.48, "spin_orbit_coupling_included": false, "bare_ionisation_energy_eV": 8.76, "bare_electron_affinity_eV": 5.17}, "film": {"formula": "Nd2O2S", "space_group": "P-3m1", "lattice_lengths_A": [3.958, 3.958, 6.808], "face": "(01-11)", "cells_in_the_ending": 1, "outer_planes_before_relaxing": "O, NdS at 0.8 Å, Nd at 1.1 Å, O at 1.8 Å", "on_the_relaxed_bare_face": "each element's outermost atom lies at a depth of 0.0 Å for O, 0.6 Å for Nd and 0.6 Å for S", "note": "The lattice lengths are the unstrained crystal's, and the bare levels the strained film's.", "hse06_gap_eV": 3.89, "r2scan_rvv10_gap_without_spin_orbit_coupling_eV": 3.18, "spin_orbit_coupling_included": true, "bare_ionisation_energy_eV": 5.92, "bare_electron_affinity_eV": 2.03}, "fit": "3 cells of Nd₂O₂S(01-11) on 3 of TiO₂(112), with [1-213] along [3-1-1], in 87.7 Å² and 234 atoms; the film is strained by +1.8% and −4.9% in the plane and +1.0% along its normal", "values": {"valence_offset_eV": 1.49, "conduction_offset_eV": 1.79, "work_of_separation_J_per_m2": 1.02, "shortest_distance_across_A": 1.79, "interface_dipole_eV": -1.35, "alignment": "staggered (type II), with the lower conduction edge in TiO₂ and the higher valence edge in Nd₂O₂S"}, "standard_errors": {}, "definitions": {"valence_offset_eV": "The film's valence edge less the substrate's.", "conduction_offset_eV": "The film's conduction edge less the substrate's.", "work_of_separation_J_per_m2": "The energy to part the interface into two relaxed slabs, with the film still strained.", "shortest_distance_across_A": "The shortest distance between an atom of the substrate and one of the film.", "interface_dipole_eV": "How far joining raises the film's levels against the substrate's, from where a common vacuum level puts them."}, "search": ["the learned potential PET-MAD, with D3's dispersion, relaxed 32 placings, and has a work of separation of 1.07 J/m² for this one", "TiO₂ ends, before relaxing and in one cell of its face, in O₂, Ti₂ at 1.0 Å, O₂ at 1.9 Å, O₂ at 2.3 Å", "Nd₂O₂S ends, before relaxing and in one cell of its face, in O, NdS at 0.8 Å, Nd at 1.1 Å, O at 1.8 Å", "the potential has no spin, and was given La in place of Nd"], "other_endings": [], "bonding": "shortest distance across 1.79 Å (O–Ti, the film's atom first); contacts within 1.17 times their covalent radii and 0.7 Å of both atoms' shortest: O–Ti 2.3 per nm² at 1.79–1.90 Å, Nd–O 6.8 per nm² at 2.31–2.82 Å, Nd–Ti 1.1 per nm² at 3.99 Å", "structure": {"cell_A": [[5.353, 5.459, 0.0], [-10.706, 5.459, 0.0], [0.0, 0.0, 50.4]], "symbols": "O O Ti Ti O O O O Ti Ti O O O O Ti Ti O O O O Ti Ti O O O O Ti Ti O O O O Ti Ti O O O O Ti Ti O O O O Ti Ti O O O O Ti Ti O O O O Ti Ti O O O O Ti Ti O O O O Ti Ti O O O O Ti Ti O O O O Ti Ti O O O O Ti Ti O O O O Ti Ti O O O O Ti Ti O O O O Ti Ti O O O O Ti Ti O O O O Ti Ti O O O O Ti Ti O O O O Ti Ti O O O O Ti Ti O O O O Ti Ti O O O Nd S Nd O O Nd S Nd O O Nd S Nd O O Nd S Nd O O Nd S Nd O O Nd S Nd O O Nd S Nd O O Nd S Nd O O Nd S Nd O O Nd S Nd O O Nd S Nd O O Nd S Nd O O Nd S Nd O O Nd S Nd O O Nd S Nd O O Nd S Nd O O Nd S Nd O O Nd S Nd O", "substrate_atoms": 144, "positions_from_the_learned_potential_A": [[-6.62, 4.95, 6.66], [-0.08, 7.68, 6.66], [-1.13, 6.46, 7.65], [-5.57, 3.73, 7.65], [-5.29, 5.61, 8.64], [-1.41, 8.34, 8.64], [-4.02, 8.97, 8.9], [-2.67, 6.24, 8.9], [-9.29, 5.18, 9.93], [-2.76, 7.91, 9.93], [-8.02, 4.19, 10.9], [-4.03, 6.92, 10.89], [-1.36, 7.58, 11.28], [-5.33, 4.85, 11.28], [-6.69, 3.83, 12.24], [-0.0, 6.56, 12.24], [-5.35, 2.83, 13.21], [-1.34, 5.56, 13.21], [-4.01, 6.25, 13.6], [-2.68, 8.98, 13.6], [-4.01, 7.98, 14.57], [-8.03, 5.25, 14.57], [-2.68, 6.98, 15.55], [-4.01, 9.71, 15.55], [-6.69, 4.94, 15.93], [0.0, 7.67, 15.93], [-1.34, 6.67, 16.91], [-5.35, 3.94, 16.91], [0.0, 5.67, 17.88], [-1.34, 8.4, 17.88], [-4.01, 9.08, 18.27], [-2.68, 6.35, 18.27], [-9.37, 5.35, 19.24], [-2.68, 8.08, 19.24], [-8.0, 4.34, 20.2], [-4.06, 7.05, 20.22], [-1.38, 7.73, 20.66], [-5.36, 4.96, 20.63], [-6.63, 4.01, 21.64], [-0.06, 6.72, 21.5], [-5.48, 2.97, 22.75], [-1.21, 5.64, 22.66], [-4.09, 6.34, 22.87], [-2.81, 9.2, 22.81], [-3.92, 8.21, 23.75], [-8.1, 5.38, 24.09], [-2.6, 7.16, 24.68], [-4.23, 9.64, 24.84], [4.09, 4.95, 6.66], [-5.43, 7.68, 6.66], [-6.48, 6.46, 7.65], [-5.57, 9.19, 7.65], [0.07, 0.15, 8.64], [-6.76, 8.34, 8.64], [1.33, 3.52, 8.9], [-8.03, 6.24, 8.9], [1.42, 5.18, 9.93], [-8.11, 7.91, 9.93], [2.69, 4.19, 10.9], [1.33, 1.46, 10.89], [-6.72, 7.58, 11.28], [-5.33, 10.31, 11.28], [-6.69, 9.29, 12.24], [-5.35, 6.56, 12.24], [-5.35, 8.29, 13.21], [-6.69, 5.56, 13.21], [-9.37, 6.25, 13.6], [2.68, 3.52, 13.6], [1.34, 2.52, 14.57], [2.68, 5.25, 14.57], [-8.03, 6.98, 15.55], [1.34, 4.25, 15.55], [4.01, 4.94, 15.93], [-5.35, 7.67, 15.93], [-6.69, 6.67, 16.91], [-5.35, 9.4, 16.91], [-5.35, 5.67, 17.88], [-6.69, 8.4, 17.88], [1.34, 3.62, 18.27], [-8.03, 6.35, 18.27], [1.34, 5.35, 19.24], [-8.03, 8.08, 19.24], [2.73, 4.35, 20.2], [1.29, 1.63, 20.19], [-6.71, 7.7, 20.58], [-5.3, 10.44, 20.62], [-6.61, 9.46, 21.5], [-5.46, 6.69, 21.55], [-5.45, 8.36, 22.59], [-6.69, 5.68, 22.66], [-9.28, 6.44, 22.8], [2.69, 3.61, 22.79], [1.48, 2.77, 23.79], [2.51, 5.51, 23.65], [-8.54, 6.99, 25.07], [1.46, 4.4, 24.79], [-1.26, 4.95, 6.66], [-0.08, 2.22, 6.66], [-1.13, 1.0, 7.65], [-0.22, 3.73, 7.65], [0.07, 5.61, 8.64], [-1.41, 2.88, 8.64], [-4.02, 3.52, 8.9], [2.68, 6.24, 8.9], [-3.93, 5.18, 9.93], [-2.76, 2.45, 9.93], [-2.67, 4.19, 10.9], [1.33, 6.92, 10.89], [-1.36, 2.12, 11.28], [0.02, 4.85, 11.28], [-1.34, 3.83, 12.24], [-0.0, 1.1, 12.24], [-0.0, 2.83, 13.21], [4.01, 5.56, 13.21], [1.34, 6.25, 13.6], [-2.68, 3.52, 13.6], [-4.01, 2.52, 14.57], [-2.68, 5.25, 14.57], [-2.68, 1.52, 15.55], [-4.01, 4.25, 15.55], [-1.34, 4.94, 15.93], [-0.0, 2.21, 15.93], [-1.34, 1.21, 16.91], [0.0, 3.94, 16.91], [-0.0, 0.21, 17.88], [-1.34, 2.94, 17.88], [-4.01, 3.62, 18.27], [2.68, 6.35, 18.27], [-4.01, 5.35, 19.24], [-2.68, 2.62, 19.24], [-2.65, 4.36, 20.18], [1.29, 7.1, 20.18], [-1.36, 2.27, 20.64], [0.01, 5.0, 20.62], [-1.41, 3.93, 21.61], [0.06, 1.26, 21.63], [-0.1, 2.93, 22.74], [4.1, 5.63, 22.6], [1.33, 6.48, 22.78], [-2.8, 3.7, 22.78], [-4.0, 2.75, 24.1], [-2.73, 5.54, 23.73], [-2.65, 1.55, 24.73], [-3.45, 4.41, 24.99], [-6.21, 4.17, 43.74], [-7.48, 6.02, 43.16], [-4.6, 7.02, 43.18], [-1.81, 7.9, 42.67], [-3.12, 9.72, 41.9], [-7.18, 6.47, 40.78], [-4.9, 6.47, 39.98], [-2.09, 7.39, 39.75], [-8.19, 4.69, 39.59], [-5.92, 4.71, 38.85], [-4.64, 6.86, 37.53], [-2.37, 6.84, 36.78], [-3.13, 9.6, 36.61], [-5.68, 5.08, 36.45], [-6.98, 6.88, 35.69], [-2.13, 7.24, 34.44], [-3.43, 9.04, 33.68], [-5.98, 4.52, 33.52], [-6.75, 7.28, 33.36], [-4.47, 7.26, 32.6], [-3.16, 9.42, 31.32], [-6.27, 3.97, 30.45], [-6.99, 6.73, 30.33], [-4.18, 7.65, 30.17], [-1.94, 7.67, 29.33], [-6.02, 4.32, 28.05], [-7.25, 6.29, 27.26], [2.69, 3.5, 27.43], [-1.67, 8.04, 26.75], [-7.07, 4.79, 25.43], [-2.64, 2.35, 43.74], [-3.91, 4.2, 43.16], [-1.03, 5.2, 43.18], [1.76, 6.08, 42.67], [0.45, 7.9, 41.9], [-3.61, 4.65, 40.78], [-1.33, 4.65, 39.98], [1.48, 5.57, 39.75], [-4.62, 2.87, 39.59], [-2.35, 2.89, 38.85], [-1.07, 5.04, 37.53], [1.2, 5.02, 36.78], [0.44, 7.78, 36.61], [-2.12, 3.26, 36.45], [-3.41, 5.06, 35.69], [1.44, 5.42, 34.44], [0.14, 7.22, 33.68], [-2.41, 2.7, 33.52], [-3.18, 5.46, 33.36], [-0.91, 5.44, 32.6], [0.36, 7.62, 31.3], [-2.72, 2.16, 30.5], [-3.47, 4.91, 30.33], [-0.66, 5.85, 30.13], [1.62, 5.85, 29.42], [-2.55, 2.6, 28.11], [-3.78, 4.39, 27.3], [-4.49, 7.15, 27.19], [1.9, 6.18, 26.95], [0.5, 7.93, 25.75], [-9.78, 5.99, 43.74], [-0.34, 2.38, 43.16], [2.54, 3.38, 43.18], [-5.37, 9.72, 42.67], [4.02, 6.08, 41.9], [-0.04, 2.83, 40.78], [2.24, 2.83, 39.98], [-5.66, 9.21, 39.75], [-1.06, 1.05, 39.59], [-9.49, 6.53, 38.85], [2.5, 3.22, 37.53], [-5.93, 8.66, 36.78], [4.01, 5.96, 36.61], [-9.25, 6.9, 36.45], [0.16, 3.24, 35.69], [-5.7, 9.06, 34.44], [3.71, 5.4, 33.68], [-9.55, 6.34, 33.52], [0.39, 3.64, 33.36], [2.66, 3.62, 32.6], [3.97, 5.82, 31.33], [-9.79, 5.8, 30.53], [0.1, 3.07, 30.31], [2.94, 4.03, 30.22], [-5.47, 9.49, 29.47], [-9.41, 6.08, 28.11], [-0.15, 2.56, 27.43], [-0.95, 5.32, 27.19], [-5.31, 9.87, 27.06], [-1.13, 0.75, 26.67]], "relaxed_positions_A": [[-6.62, 4.95, 6.66], [-0.08, 7.68, 6.66], [-1.13, 6.46, 7.65], [-5.57, 3.73, 7.65], [-5.29, 5.61, 8.64], [-1.41, 8.34, 8.64], [-4.02, 8.97, 8.9], [-2.67, 6.24, 8.9], [-9.29, 5.18, 9.93], [-2.76, 7.91, 9.93], [-8.02, 4.19, 10.9], [-4.03, 6.92, 10.89], [-1.36, 7.58, 11.28], [-5.33, 4.85, 11.28], [-6.69, 3.83, 12.24], [0.0, 6.56, 12.24], [-5.35, 2.83, 13.21], [-1.34, 5.56, 13.21], [-4.01, 6.25, 13.6], [-2.68, 8.98, 13.6], [-4.01, 7.98, 14.57], [-8.03, 5.25, 14.57], [-2.68, 6.98, 15.55], [-4.01, 9.71, 15.55], [-6.69, 4.94, 15.93], [0.0, 7.67, 15.93], [-1.34, 6.67, 16.91], [-5.35, 3.94, 16.91], [0.0, 5.67, 17.88], [-1.34, 8.4, 17.88], [-4.01, 9.08, 18.27], [-2.68, 6.35, 18.27], [-9.37, 5.35, 19.24], [-2.68, 8.08, 19.24], [-8.01, 4.34, 20.19], [-4.04, 7.06, 20.22], [-1.37, 7.76, 20.64], [-5.37, 4.99, 20.62], [-6.64, 4.03, 21.65], [-0.06, 6.73, 21.5], [-5.48, 3.0, 22.74], [-1.24, 5.67, 22.63], [-4.07, 6.38, 22.87], [-2.82, 9.22, 22.81], [-3.93, 8.25, 23.77], [-8.09, 5.4, 24.09], [-2.57, 7.21, 24.67], [-4.27, 9.7, 24.83], [4.09, 4.95, 6.66], [-5.43, 7.68, 6.66], [-6.48, 6.46, 7.65], [-5.57, 9.19, 7.65], [0.07, 0.15, 8.64], [-6.76, 8.34, 8.64], [1.33, 3.52, 8.9], [-8.03, 6.24, 8.9], [1.42, 5.18, 9.93], [-8.11, 7.91, 9.93], [2.69, 4.19, 10.9], [1.33, 1.46, 10.89], [-6.72, 7.58, 11.28], [-5.33, 10.31, 11.28], [-6.69, 9.29, 12.24], [-5.35, 6.56, 12.24], [-5.35, 8.29, 13.21], [-6.69, 5.56, 13.21], [-9.37, 6.25, 13.6], [2.68, 3.52, 13.6], [1.34, 2.52, 14.57], [2.68, 5.25, 14.57], [-8.03, 6.98, 15.55], [1.34, 4.25, 15.55], [4.01, 4.94, 15.93], [-5.35, 7.67, 15.93], [-6.69, 6.67, 16.91], [-5.35, 9.4, 16.91], [-5.35, 5.67, 17.88], [-6.69, 8.4, 17.88], [1.34, 3.62, 18.27], [-8.03, 6.35, 18.27], [1.34, 5.35, 19.24], [-8.03, 8.08, 19.24], [2.72, 4.35, 20.19], [1.31, 1.63, 20.19], [-6.69, 7.72, 20.57], [-5.31, 10.46, 20.6], [-6.6, 9.48, 21.5], [-5.45, 6.71, 21.55], [-5.45, 8.38, 22.59], [-6.68, 5.71, 22.67], [-9.32, 6.45, 22.83], [2.7, 3.63, 22.78], [1.5, 2.8, 23.79], [2.5, 5.55, 23.66], [-8.42, 7.02, 25.04], [1.44, 4.42, 24.75], [-1.26, 4.95, 6.66], [-0.08, 2.22, 6.66], [-1.13, 1.0, 7.65], [-0.22, 3.73, 7.65], [0.07, 5.61, 8.64], [-1.41, 2.88, 8.64], [-4.02, 3.52, 8.9], [2.68, 6.24, 8.9], [-3.93, 5.18, 9.93], [-2.76, 2.45, 9.93], [-2.67, 4.19, 10.9], [1.33, 6.92, 10.89], [-1.36, 2.12, 11.28], [0.02, 4.85, 11.28], [-1.34, 3.83, 12.24], [0.0, 1.1, 12.24], [0.0, 2.83, 13.21], [4.01, 5.56, 13.21], [1.34, 6.25, 13.6], [-2.68, 3.52, 13.6], [-4.01, 2.52, 14.57], [-2.68, 5.25, 14.57], [-2.68, 1.52, 15.55], [-4.01, 4.25, 15.55], [-1.34, 4.94, 15.93], [0.0, 2.21, 15.93], [-1.34, 1.21, 16.91], [0.0, 3.94, 16.91], [0.0, 0.21, 17.88], [-1.34, 2.94, 17.88], [-4.01, 3.62, 18.27], [2.68, 6.35, 18.27], [-4.01, 5.35, 19.24], [-2.68, 2.62, 19.24], [-2.67, 4.36, 20.19], [1.3, 7.1, 20.18], [-1.36, 2.29, 20.63], [0.0, 5.03, 20.6], [-1.42, 3.95, 21.62], [0.06, 1.29, 21.64], [-0.08, 2.97, 22.7], [4.09, 5.66, 22.58], [1.31, 6.49, 22.78], [-2.78, 3.71, 22.82], [-4.02, 2.79, 24.11], [-2.73, 5.59, 23.76], [-2.67, 1.59, 24.71], [-3.55, 4.47, 24.97], [-6.21, 4.14, 43.51], [-7.48, 6.0, 42.93], [-4.6, 7.0, 42.95], [-1.81, 7.88, 42.44], [-3.12, 9.69, 41.67], [-7.18, 6.45, 40.55], [-4.9, 6.45, 39.75], [-2.09, 7.37, 39.52], [-8.2, 4.67, 39.36], [-5.92, 4.69, 38.62], [-4.64, 6.84, 37.3], [-2.37, 6.82, 36.54], [-3.13, 9.58, 36.38], [-5.69, 5.06, 36.22], [-6.98, 6.86, 35.46], [-2.13, 7.22, 34.21], [-3.43, 9.02, 33.45], [-5.98, 4.5, 33.29], [-6.75, 7.26, 33.12], [-4.48, 7.24, 32.37], [-3.15, 9.42, 31.13], [-6.28, 3.96, 30.32], [-6.99, 6.71, 30.18], [-4.17, 7.65, 30.03], [-1.92, 7.64, 29.19], [-6.01, 4.34, 27.98], [-7.23, 6.29, 27.22], [2.68, 3.49, 27.32], [-1.63, 8.01, 26.77], [-7.14, 4.73, 25.45], [-2.64, 2.32, 43.51], [-3.91, 4.18, 42.93], [-1.04, 5.18, 42.95], [1.76, 6.06, 42.44], [0.45, 7.87, 41.67], [-3.61, 4.63, 40.55], [-1.33, 4.63, 39.75], [1.48, 5.55, 39.52], [-4.63, 2.85, 39.36], [-2.35, 2.87, 38.62], [-1.07, 5.02, 37.3], [1.2, 5.0, 36.54], [0.44, 7.76, 36.38], [-2.12, 3.24, 36.22], [-3.41, 5.04, 35.46], [1.43, 5.4, 34.21], [0.14, 7.2, 33.45], [-2.41, 2.68, 33.29], [-3.18, 5.44, 33.12], [-0.91, 5.42, 32.37], [0.36, 7.62, 31.12], [-2.73, 2.15, 30.36], [-3.46, 4.9, 30.19], [-0.64, 5.84, 30.01], [1.62, 5.82, 29.3], [-2.55, 2.6, 28.03], [-3.78, 4.39, 27.27], [-4.47, 7.17, 27.08], [1.92, 6.18, 26.92], [0.52, 7.94, 25.8], [-9.78, 5.96, 43.51], [-0.35, 2.36, 42.93], [2.53, 3.36, 42.95], [-5.38, 9.7, 42.44], [4.02, 6.05, 41.67], [-0.04, 2.81, 40.55], [2.23, 2.81, 39.75], [-5.66, 9.19, 39.52], [-1.06, 1.03, 39.36], [-9.49, 6.51, 38.62], [2.5, 3.2, 37.3], [-5.94, 8.64, 36.54], [4.01, 5.94, 36.38], [-9.26, 6.88, 36.22], [0.16, 3.22, 35.46], [-5.7, 9.04, 34.21], [3.71, 5.38, 33.45], [-9.55, 6.32, 33.29], [0.39, 3.62, 33.12], [2.66, 3.6, 32.37], [3.98, 5.82, 31.14], [-9.79, 5.77, 30.38], [0.1, 3.05, 30.17], [2.96, 4.03, 30.07], [-5.48, 9.47, 29.35], [-9.4, 6.05, 28.0], [-0.16, 2.54, 27.4], [-0.93, 5.27, 27.08], [-5.35, 9.87, 27.02], [-1.15, 0.75, 26.58]], "largest_force_eV_per_A": 0.031}, "notes_on_the_results": {"warnings": ["The joined cell has rearranged, moving an atom of O in Nd₂O₂S by 1.5 Å, and another search could end elsewhere."]}, "run_times": ["structure search with the learned potential PET-MAD and D3 (234 atoms): 423 s on 16 vCPUs (AMD EPYC).", "r²SCAN+rVV10 potentials and edges of a bulk crystal in our DFT code, 2 runs (5 to 6 atoms): 6 to 7 s each on 16 vCPUs (AMD EPYC, Intel Xeon).", "HSE06 band edges of a bulk crystal in our DFT code (6 atoms): 8 s on 16 vCPUs (AMD EPYC).", "HSE06 band edges of a bulk crystal in our DFT code (5 atoms): 36 s on 16 vCPUs (AMD EPYC).", "r²SCAN+rVV10 relaxation of a slab in our DFT code, 3 runs (90 to 234 atoms): 85 to 890 s each on 16 vCPUs (AMD EPYC, Intel Xeon).", "r²SCAN+rVV10 single point of a slab in our DFT code, 3 runs (90 to 234 atoms): 101 to 300 s each on 16 vCPUs (AMD EPYC)."]}